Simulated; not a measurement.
{"series": "Ordered monolayers: R = phenyl; bare monoclinic ZrO₂(001); 2.48 molecules per nm²", "what_changes": "the head", "about": "These values are gathered from the members' own records, and the series may have further members that aren't given here. A pair of members is compared in the methods that have both. The methods disagree on it if two put it in opposite orders, each by more than any stated margin, and it's otherwise too close to tell if one is within that margin. Signs are counted likewise. A percentage is null where the mean size is within the margin. Agreement between methods doesn't show that they're right.", "quantities": [{"quantity": "the energy of the equation, per molecule, in eV", "methods_and_checks": ["Plane-wave PAW DFT in VASP 6.6.1, at 0 K with no vibrations. rev-vdW-DF2 relaxed the structures, and r²SCAN+rVV10, optB88-vdW and BEEF-vdW are single points on those. These calculations missed our marks against measured monolayers, as their changes of work function are off by 69 to 87%, mostly too negative, and their energies are unchecked. A second, harder search of 55 random layers found a packing over 0.1 eV lower for 3 of them, by up to 0.3 eV (16%). It moved their changes of work function, which depend strongly on the packing, by about 0.14 eV (12%) on average, and by up to 1.6 eV."], "members": [{"member": "R–COOH → RCOO* + H*", "note": "One of the face's O has moved by 2.1 Å under the layer, and the values include that change of the face.", "rev-vdW-DF2": -2.65, "r²SCAN+rVV10": -2.93, "optB88-vdW": -2.91, "BEEF-vdW": -2.16}, {"member": "R–NH₂ → RNH₂*", "note": "One of the face's O has moved by 1.7 Å under the layer, and the values include that change of the face.", "rev-vdW-DF2": -1.57, "r²SCAN+rVV10": -1.67, "optB88-vdW": -1.78, "BEEF-vdW": -1.22}, {"member": "R–OH → RO* + H*", "rev-vdW-DF2": -2.07, "r²SCAN+rVV10": -2.26, "optB88-vdW": -2.27, "BEEF-vdW": -1.64}, {"member": "R–PO(OH)₂ → RPO₃H* + H*", "note": "Protons moved as it relaxed. In each cell the molecules have given 4 to the face, where by the equation they give 2. The values are of the relaxed structure. One of the face's O has moved by 2.8 Å under the layer, and the values include that change of the face.", "rev-vdW-DF2": -3.76, "r²SCAN+rVV10": -4.21, "optB88-vdW": -4.03, "BEEF-vdW": -2.91}, {"member": "R–SH → RS* + H*", "rev-vdW-DF2": -1.7, "r²SCAN+rVV10": -1.92, "optB88-vdW": -1.89, "BEEF-vdW": -1.23}, {"member": "R–SO₃H → RSO₃* + H*", "note": "One of the face's O has moved by 2.0 Å under the layer, and the values include that change of the face.", "rev-vdW-DF2": -2.91, "r²SCAN+rVV10": -3.24, "optB88-vdW": -3.22, "BEEF-vdW": -2.39}], "agreement": {"margin": 0.1, "all methods": {"on_each_member's_sign": {"agree": 6, "disagree": 0}, "on_each_pair's_order": {"agree": 14, "disagree": 0, "too_close_to_tell": 1}}, "r²SCAN+rVV10 against rev-vdW-DF2": {"on_each_member's_sign": {"agree": 6, "disagree": 0}, "on_each_pair's_order": {"agree": 15, "disagree": 0}, "mean_difference": -0.262, "mean_absolute_difference_as_percent_of_the_mean_size": 10.7, "mean_absolute_difference_in_changes_between_members_as_percent_of_their_mean_size": 14.7}, "optB88-vdW against rev-vdW-DF2": {"on_each_member's_sign": {"agree": 6, "disagree": 0}, "on_each_pair's_order": {"agree": 15, "disagree": 0}, "mean_difference": -0.24, "mean_absolute_difference_as_percent_of_the_mean_size": 9.8, "mean_absolute_difference_in_changes_between_members_as_percent_of_their_mean_size": 5.7}, "BEEF-vdW against rev-vdW-DF2": {"on_each_member's_sign": {"agree": 6, "disagree": 0}, "on_each_pair's_order": {"agree": 14, "disagree": 0, "too_close_to_tell": 1}, "mean_difference": 0.518, "mean_absolute_difference_as_percent_of_the_mean_size": 21.2, "mean_absolute_difference_in_changes_between_members_as_percent_of_their_mean_size": 18.4}}}, {"quantity": "the change of work function, in eV", "methods_and_checks": ["Plane-wave PAW DFT in VASP 6.6.1, at 0 K with no vibrations. rev-vdW-DF2 relaxed the structures, and r²SCAN+rVV10, optB88-vdW and BEEF-vdW are single points on those. These calculations missed our marks against measured monolayers, as their changes of work function are off by 69 to 87%, mostly too negative, and their energies are unchecked. A second, harder search of 55 random layers found a packing over 0.1 eV lower for 3 of them, by up to 0.3 eV (16%). It moved their changes of work function, which depend strongly on the packing, by about 0.14 eV (12%) on average, and by up to 1.6 eV."], "members": [{"member": "R–COOH → RCOO* + H*", "note": "One of the face's O has moved by 2.1 Å under the layer, and the values include that change of the face.", "rev-vdW-DF2": -2.15, "r²SCAN+rVV10": -2.18, "optB88-vdW": -2.16, "BEEF-vdW": -2.1}, {"member": "R–NH₂ → RNH₂*", "note": "One of the face's O has moved by 1.7 Å under the layer, and the values include that change of the face.", "rev-vdW-DF2": -1.63, "r²SCAN+rVV10": -1.65, "optB88-vdW": -1.64, "BEEF-vdW": -1.62}, {"member": "R–OH → RO* + H*", "rev-vdW-DF2": -0.89, "r²SCAN+rVV10": -0.87, "optB88-vdW": -0.9, "BEEF-vdW": -0.83}, {"member": "R–PO(OH)₂ → RPO₃H* + H*", "note": "Protons moved as it relaxed. In each cell the molecules have given 4 to the face, where by the equation they give 2. The values are of the relaxed structure. One of the face's O has moved by 2.8 Å under the layer, and the values include that change of the face.", "rev-vdW-DF2": -2.33, "r²SCAN+rVV10": -2.36, "optB88-vdW": -2.34, "BEEF-vdW": -2.24}, {"member": "R–SH → RS* + H*", "rev-vdW-DF2": -1.08, "r²SCAN+rVV10": -1.07, "optB88-vdW": -1.08, "BEEF-vdW": -1.02}, {"member": "R–SO₃H → RSO₃* + H*", "note": "One of the face's O has moved by 2.0 Å under the layer, and the values include that change of the face.", "rev-vdW-DF2": -1.29, "r²SCAN+rVV10": -1.29, "optB88-vdW": -1.3, "BEEF-vdW": -1.24}], "agreement": {"margin": 0.3, "all methods": {"on_each_member's_sign": {"agree": 6, "disagree": 0}, "on_each_pair's_order": {"agree": 12, "disagree": 0, "too_close_to_tell": 3}}, "r²SCAN+rVV10 against rev-vdW-DF2": {"on_each_member's_sign": {"agree": 6, "disagree": 0}, "on_each_pair's_order": {"agree": 12, "disagree": 0, "too_close_to_tell": 3}, "mean_difference": -0.00833, "mean_absolute_difference_as_percent_of_the_mean_size": 1.2, "mean_absolute_difference_in_changes_between_members_as_percent_of_their_mean_size": 3.6}, "optB88-vdW against rev-vdW-DF2": {"on_each_member's_sign": {"agree": 6, "disagree": 0}, "on_each_pair's_order": {"agree": 12, "disagree": 0, "too_close_to_tell": 3}, "mean_difference": -0.00833, "mean_absolute_difference_as_percent_of_the_mean_size": 0.5, "mean_absolute_difference_in_changes_between_members_as_percent_of_their_mean_size": 0.5}, "BEEF-vdW against rev-vdW-DF2": {"on_each_member's_sign": {"agree": 6, "disagree": 0}, "on_each_pair's_order": {"agree": 12, "disagree": 0, "too_close_to_tell": 3}, "mean_difference": 0.0533, "mean_absolute_difference_as_percent_of_the_mean_size": 3.4, "mean_absolute_difference_in_changes_between_members_as_percent_of_their_mean_size": 4.1}}}]}